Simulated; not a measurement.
{"reaction": "Hf(CH3O)(MeCp)2(CH3) + SiH3NHSiH3 → Hf(N(SiH3)2)(CH3O)(MeCp)(CH3) + MeCpH", "site": "SiH3NHSiH3 stands for an imide bridge. The surface is silicon nitride.", "what": "Exchange. It breaks Hf–C and H–N, and makes Hf–N and H–C.", "abbreviations": {"MeCpH": "1-methylcyclopentadiene, C6H8", "MeCp": "methylcyclopentadienyl, C6H7"}, "about": "In area-selective deposition, unwanted growth often starts at a few sites or flaws of the surface that should stay bare. This is one first reaction at such a site, of a precursor, a fragment of one, an inhibitor, a co-reactant or a by-product. The second reactant is a small molecule that stands for one site of a surface, and its other groups only cap the bonds that would go on into the solid. It's free in the gas, so it lacks the solid's stiffness, crowding and neighbouring sites, and a cap that bends round and binds can set a value or a trend. Each molecule is taken as a monomer, though some dimerise, as many of Al's do. The entropies and rates are those of two free molecules, so they don't give a chance of sticking to a surface. The reaction was listed by rule, so the same pair may react faster in another way, and its molecules may never have been made. A complex may be held by a cap, and needn't be the lowest. Formulas show which atoms were joined at the start, and no multiple bonds.", "method": {"program": "PySCF 2.15.1, in Gaussian basis sets with density fitting. Elements beyond Kr have scalar-relativistic core potentials, and lighter ones no relativity.", "search": "The learned potential OrbMol-v2 searched each molecule's shapes, conformers and spins. It sought the path from random guesses with the bonds half made, and by drawing the free molecules together, and followed each saddle down on both sides. Isomers of one complex are taken to interconvert freely.", "structures": "The lowest few forms of each molecule and the lowest path's saddles were relaxed in ωB97X-D3(BJ), in def2-TZVP with def2-SVP on C and H. So were that path's intermediates, and the reactants' complex and the deepest one where the potential binds them by over 34 kJ/mol, in one whole spin. That functional also gave the harmonic vibrations (by finite differences), the dipoles, the Mayer bond orders and the Hirshfeld charges, whose free atoms are spherical, spin-restricted Hartree–Fock ones.", "energies": "Single points on those structures in def2-TZVPD, with no counterpoise correction. ωB97M-V is the main method, and each molecule has the spin that is lowest in it. Open shells are unrestricted, and so is a singlet saddle, pair's complex or molecule with a partly filled d shell, where ωB97X-D3(BJ) finds that lower. Those states were tested for stability only in that functional, from which the others start. The d⁰ molecules of Cr, Ru and Os were tested too, unless a doubt says otherwise, but are taken as open shells only where all four functionals prefer that by 8 kJ/mol or more, since exact exchange favours it. Other singlet molecules are restricted and untested. r²SCAN has no exact exchange, and usually puts barriers too low. Spin–orbit coupling is left out, but for the levels of free O, OH and halogen atoms, which are from separate first-order PBE0 runs in our DFT code.", "thermal_terms": "Ideal gases at 1 bar, of rigid rotors with unscaled harmonic vibrations, each in one conformer. The entropy of modes under about 100 cm⁻¹ is damped by Grimme's formula. All the methods share these terms.", "rates": "Transition-state theory from the free reactants over each saddle, with Eckart's tunnelling. That is in series with their meeting, as hard spheres 5 Å across, and with the products' parting, by detailed balance with such a meeting (or for a single product, with its falling apart at kT/h). They're forward rates, in the limit of high pressure, with any complex in a steady state. An error of 10 kJ/mol changes one eightfold at 300 °C. The shared entropies' error can be tenfold too, and isn't in the spread."}, "known_errors": ["Against measurements on small molecules, ωB97M-V missed three of our five marks. Its reaction enthalpies are off by 7 kJ/mol on average (8%) in 27 cases with no transition metal, which passed, and by 20 (24%) in 14 with one, which missed. Its 16 rates of abstraction are off threefold on average, which passed. Its 12 other rates are off twentyfold, and their changes between like cases by 106%, which missed. The worst are its only two of transition metals: Ti(NMe2)4 with NH3 is ten million times too slow, for no known reason, and Fe(CO)4 with H2, which changes spin, 20,000 times too fast. Its 20 activation energies are off by 7 kJ/mol (42%), which missed. In that order CCSD(T), which lacks that Ti case, is off by 6%, 16%, elevenfold, eightfold and 21%. Four more cases have no calculated rate. Nearly all the rates are of silanes and germanes, and none is of Mo, W, Ru, Rh or Ir, nor of an exchange between centres, a silylation, an addition to an oxo or a transfer of O.", "In 47 random cases with a rate, most of them small, a separate search from other random starts gave one over ten times higher in 1 (2%), by 300,000 times, and over ten times lower in 2.", "DFT refines only the potential's lowest saddle for a stage, unless that fails. ", "No site's model was checked against a measurement on a surface. So a small difference between two sites may be chance."], "molecules": {"Hf(CH3O)(MeCp)2(CH3)": {"spin": "singlet", "reacting_bonds": ["Hf–C 2.50 Å, order 0.37; summed over that group's 5 donor atoms, 1.63"], "charges_e": ["Hf +0.56"], "dipole_D": 1.67, "symmetry_number": 1}, "SiH3NHSiH3": {"spin": "singlet", "reacting_bonds": ["H–N 1.01 Å, order 0.91"], "dipole_D": 0.92, "symmetry_number": 2}, "Hf(N(SiH3)2)(CH3O)(MeCp)(CH3)": {"spin": "singlet", "reacting_bonds": ["Hf–N 2.07 Å, order 0.86"], "charges_e": ["Hf +0.67"], "dipole_D": 2.65, "symmetry_number": 1}, "MeCpH": {"spin": "singlet", "reacting_bonds": ["H–C 1.11 Å, order 0.92"], "dipole_D": 0.74, "symmetry_number": 1}}, "reaction_enthalpy_at_298_K_kJ_mol": {"ωB97M-V": 43.3, "PW6B95-D3(BJ)": 48.5, "PBE0-D3(BJ)": 37.7, "r²SCAN-D4": 35.5, "range": "13.0 kJ/mol, 32% of their mean size", "signs": "agree"}, "of_which_zero_point_kJ_mol": -5.8, "reaction_entropy_at_298_K_J_mol_K": 33.0, "ωB97M-V_reaction_free_energy_at_1_bar_kJ_mol": {"100 °C": 31.2, "200 °C": 28.2, "300 °C": 25.4, "400 °C": 22.6}, "paths": [{"whole_spin": "singlet", "tries": 184, "path": "The lowest found. A lower one may exist.", "stages": [{"saddle_between": "the reactants' complex and the products' complex, by descents on the potential, whose saddle is like this one", "imaginary_mode_cm-1": "1233i", "enthalpy_over_the_free_reactants_at_298_K_kJ_mol": {"ωB97M-V": 112.8, "PW6B95-D3(BJ)": 112.2, "PBE0-D3(BJ)": 98.9, "r²SCAN-D4": 95.5, "range": "17.3 kJ/mol, 16% of their mean size", "signs": "agree"}, "of_which_zero_point_kJ_mol": -7.7, "entropy_at_298_K_J_mol_K": -203.9, "parting": ["Hf–C 2.66 Å, order 0.35; summed over that group's 5 donor atoms, 0.65", "H–N 1.42 Å, order 0.27"], "forming": ["Hf–N 2.23 Å, order 0.56", "H–C 1.33 Å, order 0.56"], "charge_on_the_first_reactants_atoms_e": 0.14, "structure_Å": "Hf 0.00 0.00 0.00; C -1.25 -1.82 -0.49; H -1.34 -2.63 0.25; H -0.88 -2.26 -1.43; H -2.28 -1.46 -0.71; C 2.02 -1.41 -2.45; H 2.92 -1.99 -2.70; H 1.98 -0.54 -3.11; H 1.15 -2.05 -2.65; C 2.06 -0.99 -1.00; C 2.41 0.29 -0.52; H 2.66 1.16 -1.14; C 2.33 0.28 0.90; H 2.55 1.11 1.57; C 1.95 -1.03 1.29; H 1.80 -1.37 2.32; C 1.76 -1.80 0.12; H 1.45 -2.85 0.09; C -3.99 1.69 2.61; H -3.85 2.77 2.44; H -4.52 1.58 3.57; H -4.66 1.31 1.82; C -2.69 0.96 2.63; C -2.41 -0.27 2.07; H -3.11 -0.89 1.51; C -1.03 -0.62 2.38; H -0.58 -1.60 2.19; C -0.48 0.40 3.14; H 0.54 0.45 3.53; C -1.45 1.47 3.20; H -1.39 2.31 3.90; C -0.86 0.53 -3.09; H -1.78 1.13 -3.24; H -1.09 -0.52 -3.34; H -0.10 0.90 -3.80; O -0.42 0.65 -1.78; Si -1.90 2.57 -0.32; H -2.70 3.56 0.45; H -1.44 3.25 -1.55; H -2.79 1.43 -0.66; N -0.57 2.04 0.68; H -1.04 1.89 2.01; Si 0.65 3.25 0.90; H 1.70 3.22 -0.15; H 0.03 4.61 0.86; H 1.30 3.07 2.22"}], "lowest_complexes_found": [{"what": "the reactants' complex", "enthalpy_over_the_free_reactants_at_298_K_kJ_mol": {"ωB97M-V": -32.1, "PW6B95-D3(BJ)": -32.8, "PBE0-D3(BJ)": -33.5, "r²SCAN-D4": -29.5, "range": "4.0 kJ/mol, 13% of their mean size", "signs": "agree"}, "entropy_at_298_K_J_mol_K": -174.0, "parting": ["Hf–C 2.50 Å, order 0.38; summed over that group's 5 donor atoms, 1.66", "H–N 1.02 Å, order 0.82"], "forming": ["Hf–N 4.11 Å, order 0.04", "H–C 3.22 Å, order 0.00"], "charge_on_the_first_reactants_atoms_e": 0.1}]}], "rates": {"°C": [100, 200, 300, 400], "log10_rate_constant_cm3_per_molecule_and_s": {"ωB97M-V": [-32.4, -29.0, -26.8, -25.2], "PW6B95-D3(BJ)": [-32.3, -29.0, -26.7, -25.1], "PBE0-D3(BJ)": [-30.4, -27.5, -25.5, -24.1], "r²SCAN-D4": [-30.0, -27.1, -25.2, -23.8], "range": [2.4, 1.9, 1.6, 1.4]}, "ωB97M-V_log10_chance_per_collision": [-22.8, -19.5, -17.3, -15.7], "ωB97M-V_limited_at_300_°C_by": "a saddle", "ωB97M-V_tunnelling_factor_at_the_highest_saddle": [3.1, 1.9, 1.5, 1.4]}, "run_times": ["search over shapes, conformers and spins, with the learned potential OrbMol-v2, 2 runs (32 to 36 atoms): 177 to 297 s each on 16 vCPUs (AMD EPYC).", "ωB97X-D3(BJ) relaxations and vibrations, and single points in four functionals, in PySCF, 2 runs (32 to 36 atoms): 5,061 to 8,254 s each on 16 vCPUs (AMD EPYC).", "search over shapes, conformers and spins, with the learned potential OrbMol-v2, 2 runs (10 to 14 atoms): 15 to 27 s each on 4 vCPUs (AMD EPYC).", "ωB97X-D3(BJ) relaxations and vibrations, and single points in four functionals, in PySCF, 2 runs (10 to 14 atoms): 154 to 354 s each on 4 vCPUs (AMD EPYC, Intel Xeon).", "search for a reaction's path, with the learned potential OrbMol-v2 (46 atoms): 2,041 s on 16 vCPUs (Intel Xeon).", "ωB97X-D3(BJ) saddle search and vibrations, and single points in four functionals, in PySCF (46 atoms): 9,301 s on 32 vCPUs (AMD EPYC).", "ωB97X-D3(BJ) relaxation of a complex, its vibrations, and single points in four functionals, in PySCF (46 atoms): 13,759 s on 32 vCPUs (AMD EPYC).", "search for a reaction's path, with the learned potential OrbMol-v2 (46 atoms): 2,103 s on 32 vCPUs (AMD EPYC)."]}